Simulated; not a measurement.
{"series": "Local modes of Si_In–v_In in In₀.₅Ga₀.₅As, with In and Ga in alternate (001) planes (the real alloy is mostly random), by charge", "what_changes": "the charge", "about": "These values are gathered from the members' own records, and the series may have further members that aren't given here. A pair of members is compared in the methods that have both. The methods disagree on it if two put it in opposite orders, each by more than any stated margin, and it's otherwise too close to tell if one is within that margin. Signs are counted likewise. A percentage is null where the mean size is within the margin. Agreement between methods doesn't show that they're right.", "quantities": [{"quantity": "the harmonic wavenumber of the highest local vibrational mode of the defect's light atoms and their neighbours, in cm⁻¹", "methods_and_checks": ["Plane-wave PAW DFT in VASP, by finite displacements, in cells of 64 to 224 sites. Each method relaxes the defect itself, on one fixed lattice. A mode counts as local only outside the host's phonon bands, so a defect with none may still vibrate faster than one whose mode lies in a gap between them. Another method's value is for the mode that is highest in r²SCAN, though it may not be that method's own highest. It's r²SCAN's value times their ratio, which may be from a smaller cell or fewer k-points. A small v is a vacancy. For modes of heavier atoms, r²SCAN passed a check against 45 measured lines in semiconductors, with none in an oxide. It found no mode for one. Its harmonic values of the rest were 2.0% off on average and 9% at worst, and its changes between defects in one host were 8% off, with the right sign in 269 of the 270 that were over 3%. HSE06 was about 2% off, and PBEsol and RPBE 3 to 4% too low."], "members": [{"member": "-2", "note": "In r²SCAN it lies 35% above the host's phonon bands. The light atom with the largest share is Si (82%), which is nearest to As at 2.40 Å and As at 2.43 Å.", "r²SCAN": 360.0, "HSE06": 370.0, "PBEsol": 354.0, "RPBE": 357.0}, {"member": "-1", "note": "In r²SCAN it lies 36% above the host's phonon bands. The light atom with the largest share is Si (83%), which is nearest to As at 2.40 Å and As at 2.43 Å. A small gap between its levels may soften it.", "r²SCAN": 362.0, "HSE06": 375.0, "PBEsol": 348.0, "RPBE": 357.0}], "agreement": {"margin": 10.0, "all methods": {"on_each_member's_sign": {"agree": 2, "disagree": 0}, "on_each_pair's_order": {"agree": 0, "disagree": 0, "too_close_to_tell": 1}}, "HSE06 against r²SCAN": {"on_each_member's_sign": {"agree": 2, "disagree": 0}, "on_each_pair's_order": {"agree": 0, "disagree": 0, "too_close_to_tell": 1}, "mean_difference": 11.5, "mean_absolute_difference_as_percent_of_the_mean_size": 3.2, "mean_absolute_difference_in_changes_between_members_as_percent_of_their_mean_size": null}, "PBEsol against r²SCAN": {"on_each_member's_sign": {"agree": 2, "disagree": 0}, "on_each_pair's_order": {"agree": 0, "disagree": 0, "too_close_to_tell": 1}, "mean_difference": -10.0, "mean_absolute_difference_as_percent_of_the_mean_size": 2.8, "mean_absolute_difference_in_changes_between_members_as_percent_of_their_mean_size": null}, "RPBE against r²SCAN": {"on_each_member's_sign": {"agree": 2, "disagree": 0}, "on_each_pair's_order": {"agree": 0, "disagree": 0, "too_close_to_tell": 1}, "mean_difference": -4.0, "mean_absolute_difference_as_percent_of_the_mean_size": 1.1, "mean_absolute_difference_in_changes_between_members_as_percent_of_their_mean_size": null}}}]}